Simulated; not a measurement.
{"property": "nucleation of a metal on a surface: a small cluster, flat against heaped", "metal": "W", "atoms": 5, "substrate": "bare hexagonal La₂O₃(0001)", "series": ["W clusters on bare hexagonal La₂O₃(0001), by the number of atoms", "Clusters of 5 atoms on bare hexagonal La₂O₃(0001), by the metal", "Clusters of 5 W atoms, by the substrate"], "slab": "The slab was cut from the bulk crystal, with 2 layers of five planes, of which the lowest is held. Its back is bare and relaxed. Its cell has 90 atoms.", "method": "Plane-wave PAW DFT, with a dipole correction, a 2×2 k-mesh and 0.03 eV of Gaussian smearing, from which the energies are extrapolated to none. r²SCAN+rVV10 (cutoff 570 eV) chose the structures. PBEsol (510 eV) and rev-vdW-DF2 (510 eV) relaxed those again wherever they give a value, with no wider search. All are on r²SCAN+rVV10's lattice. In the DFT code each final energy had a search for lower electronic states with collinear spins, which doesn't try every magnetic order. There is no spin–orbit, zero-point or thermal term, and no vibrations were calculated. The free atom is in each method's lowest state, which needn't be the real atom's.", "search": "The learned potentials PET-MAD-S v1.6.0 and PET-OMat-S v1.0.0 (with D3) and a third one relaxed 510 random, grown and altered starts, and any that split or came within 4.3 Å of its periodic image was dropped. r²SCAN+rVV10 at 450 eV on a 1×1 k-mesh shifted off Γ began to relax 23 of their low structures, and went on with 7, of which 3 had the full settings. A potential also chose some of the relaxations' steps, but every structure here ends on DFT's own forces (at most 0.06 eV/Å, or 0.08 in the other relaxed methods).", "definitions": "A cluster is heaped if an atom sits on top of others, or stands over 1.2 Å above one and clearly further from the slab, so an upright one counts. Any other is called flat, and can be tilted, puckered or even three-dimensional. Either may be a saddle. One under which a bond of the slab has parted counts apart, as reacted. Reactions, alloying and defects weren't searched for. But for their difference, the energies are of the lower of flat and heaped, and a positive binding is a gain.", "known_errors": "This method missed our own marks against measurements. In r²SCAN+rVV10, dimers' binding on metals had a median error of 47% (0.09 eV; always guessing the measured median gives 34%), too strong in 6 of 14, with the right sign in 10 of 11 changes over 0.1 eV. Lone atoms' binding, nearly all on metals, had a median error of 26% (0.53 eV; always guessing the measured median gives 15%), too strong in 21 of 26, with the right sign in 48 of 62 changes over 0.1 eV. Whether the flat cluster of six is the lower gave the observed wetting in 50 of 59 pairs, and wrongly said 'wets' in 9 and 'does not wet' in 0, while guessing that metals alone are wetted gets 50. No nitride, silica or passivated face was among these. A search of twice the effort from another seed, on 25 random pairs of this sort, ended over 0.1 eV lower for 8 of 129 structures and as much higher for 1 (by at most 1.2 eV, or 11% of that one's binding against free atoms). It found 6 forms that the first hadn't, and missed 3. With a denser mesh (and a metal one layer thicker) or a wider sheet, the binding per atom of 12 clusters of four against free atoms moved by at most 0.09 eV (2%). Heaped less flat moved by at most 0.11 eV (10% of its mean size), but for one case whose new search missed the lowest heap, by 2.0 eV.", "doubts": ["Some of these results are doubtful; see the notes after them."], "note": "Its flat form's atoms differ in height by 0.8 Å, so that form isn't a level layer.", "energies_eV": {"heaped less flat, for the whole cluster (positive if flat is lower)": {"r²SCAN+rVV10": -0.57, "PBEsol": -0.47, "rev-vdW-DF2": -0.61}, "binding per atom, against lone adatoms": {"r²SCAN+rVV10": 2.96, "PBEsol": 2.86, "rev-vdW-DF2": 2.89}, "binding of the last atom, against a lone adatom": {"r²SCAN+rVV10": 3.87, "rev-vdW-DF2": 4.02}, "energy per atom over the bulk metal": {"r²SCAN+rVV10": 3.21, "PBEsol": 3.1, "rev-vdW-DF2": 2.96}, "binding per atom, against free atoms": {"r²SCAN+rVV10": 5.14, "PBEsol": 6.05, "rev-vdW-DF2": 5.77}, "binding against two clusters, of 3 and 2 atoms": {"r²SCAN+rVV10": 4.56, "PBEsol": 4.67, "rev-vdW-DF2": 4.57}}, "agreement_on_the_sign": {"heaped less flat, for the whole cluster (positive if flat is lower)": "all 3 methods agree", "binding per atom, against lone adatoms": "all 3 methods agree"}, "reacted_over_the_lowest_intact_in_r²SCAN+rVV10_eV": 0.02, "structures_in_r²SCAN+rVV10": {"surface_cell_ang": [[11.79, 0.0], [-5.89, 10.21]], "flat": {"shape": "three-dimensional", "raised_atoms": 0, "distances_between_neighbours_ang": [2.33, 2.33, 2.49, 2.49, 2.57, 2.57, 2.66], "each_atom's_nearest_in_the_slab_ang": ["O 2.09", "O 2.06", "O 2.09", "O 1.98", "O 1.98"], "heights_over_the_clean_slab's_highest_atom_but_H_ang": [2.02, 1.18, 2.02, 1.78, 1.78], "largest_move_of_a_slab_atom_but_H_ang": 0.85, "bader_charge_e": 0.72, "atoms'_Hirshfeld_moments_muB": [0.3, -0.1, 0.3, -0.2, -0.2], "moment_of_the_cell_muB": 0.0, "highest_filled_and_lowest_empty_level_on_the_mesh_from_the_vacuum_eV": [-4.11, -3.53], "binding_within_the_cluster_lifted_off_and_frozen_eV": 15.78, "binding_of_that_frozen_cluster_to_the_slab_eV": 9.34, "distance_to_its_periodic_image_ang": 7.1, "atoms_from_its_middle_ang": ["W 2.34 -0.83 0.26", "W 0.00 -0.86 -0.58", "W -2.34 -0.83 0.26", "W 1.33 1.26 0.03", "W -1.33 1.26 0.03"], "nearest_slab_atoms_ang": ["O 1.97 2.36 -1.50", "O -1.97 2.36 -1.50", "O 0.00 -1.22 -2.61", "O 3.78 -1.21 -1.21", "O -3.78 -1.21 -1.21", "La 0.00 1.21 -2.84", "La 2.05 -2.42 -2.49", "La -2.05 -2.42 -2.49", "La -3.88 1.02 -2.16", "La 3.88 1.02 -2.16"]}, "heaped": {"shape": "three-dimensional", "raised_atoms": 2, "distances_between_neighbours_ang": [2.24, 2.39, 2.39, 2.45, 2.49, 2.49, 2.51, 2.9, 2.9], "each_atom's_nearest_in_the_slab_ang": ["O 2.10", "O 1.99", "O 1.99", "O 4.51", "O 4.25"], "heights_over_the_clean_slab's_highest_atom_but_H_ang": [2.02, 2.05, 2.05, 4.34, 3.98], "largest_move_of_a_slab_atom_but_H_ang": 0.39, "bader_charge_e": 0.37, "atoms'_Hirshfeld_moments_muB": [0.0, -0.1, -0.1, 0.2, -0.2], "moment_of_the_cell_muB": 0.0, "highest_filled_and_lowest_empty_level_on_the_mesh_from_the_vacuum_eV": [-3.46, -2.85], "binding_within_the_cluster_lifted_off_and_frozen_eV": 18.87, "binding_of_that_frozen_cluster_to_the_slab_eV": 6.82, "distance_to_its_periodic_image_ang": 9.3, "atoms_from_its_middle_ang": ["W 0.00 1.56 -0.87", "W -1.25 -0.47 -0.84", "W 1.25 -0.47 -0.84", "W 0.00 0.79 1.45", "W 0.00 -1.42 1.09"], "nearest_slab_atoms_ang": ["O 2.14 -0.96 -2.55", "O -2.14 -0.96 -2.55", "O 0.00 2.71 -2.63", "La 1.99 1.44 -3.49", "La -1.99 1.43 -3.49", "La 0.00 -2.01 -3.47"]}, "reacted": {"shape": "three-dimensional", "distances_between_neighbours_ang": [2.36, 2.4, 2.45, 2.45, 2.51, 2.56, 2.63, 2.9, 2.99], "each_atom's_nearest_in_the_slab_ang": ["O 2.04", "O 2.13", "O 1.92", "O 4.47", "O 2.03"], "heights_over_the_clean_slab's_highest_atom_but_H_ang": [1.97, 1.46, 1.54, 3.61, 1.89], "slab_bonds_parted": {"La–O": 3}, "largest_move_of_a_slab_atom_but_H_ang": 1.62, "bader_charge_e": 0.56, "atoms'_Hirshfeld_moments_muB": [0.3, -0.4, 0.0, 0.2, 0.2], "moment_of_the_cell_muB": 0.0, "highest_filled_and_lowest_empty_level_on_the_mesh_from_the_vacuum_eV": [-3.54, -2.98], "distance_to_its_periodic_image_ang": 8.6, "atoms_from_its_middle_ang": ["W -1.60 -1.01 -0.13", "W -0.63 1.25 -0.63", "W 0.72 -1.41 -0.56", "W -0.22 0.38 1.52", "W 1.73 0.79 -0.20"], "nearest_slab_atoms_ang": ["O 1.29 -3.14 -1.18", "O 3.15 1.54 -1.45", "O -2.89 -1.74 -1.52", "O -1.01 1.67 -2.68", "La 0.95 0.38 -3.17", "La -0.90 -3.08 -2.69", "La -3.06 0.46 -2.74"]}}, "lone_adatom": {"binding_against_the_free_atom_eV": {"r²SCAN+rVV10": 2.17, "PBEsol": 3.19, "rev-vdW-DF2": 2.88}, "in_r²SCAN+rVV10": {"each_atom's_nearest_in_the_slab_ang": ["O 1.89, O 1.89"], "heights_over_the_clean_slab's_highest_atom_but_H_ang": [1.25], "largest_move_of_a_slab_atom_but_H_ang": 0.7, "bader_charge_e": 0.47, "atoms'_Hirshfeld_moments_muB": [0.0], "moment_of_the_cell_muB": 0.0, "highest_filled_and_lowest_empty_level_on_the_mesh_from_the_vacuum_eV": [-3.32, -2.11]}}, "free_atom's_unpaired_electrons": {"r²SCAN+rVV10": 6.0, "PBEsol": 6.0, "rev-vdW-DF2": 6.0, "HSE06+D3(BJ)": 6.0}, "bulk_metal_cohesive_energy_eV": {"r²SCAN+rVV10": 8.35, "PBEsol": 9.14, "rev-vdW-DF2": 8.73}, "clean_slab_in_r²SCAN+rVV10": {"band_edges_from_the_vacuum_on_a_3x3_mesh_through_Gamma_eV": [-5.77, -1.35]}, "other_runs": "Those of the lone adatom, the clean slab and the other references are in this pair's record of two atoms, and each smaller cluster's in its own.", "notes_on_the_results": {"doubts": ["The program questioned the state or energy of the flat cluster of 4 in HSE06+D3(BJ) (dispersion_reference_change)."]}, "run_times": ["relaxations with a learned potential, and not DFT, 5 runs (95 atoms): 1 to 26 s each on one shared H100.", "search for a cluster's structures on the learned potential PET-MAD-S v1.6.0 (95 atoms): 706 s on 8 vCPUs (AMD EPYC).", "search for a cluster's structures on the learned potential PET-OMat-S v1.0.0 (95 atoms): 489 s on 8 vCPUs (Intel Xeon).", "r²SCAN+rVV10 points of a first look at a cluster, in the DFT code, 10 runs (95 atoms): 521 to 3,244 s each on 8 vCPUs (AMD EPYC, AMD EPYC 9755, Intel Xeon).", "r²SCAN+rVV10 points of a first look at a cluster (first steps chosen on PET-OMat-S v1.0.0, corrected to them), in the DFT code, 8 runs (95 atoms): 767 to 2,849 s each on 8 vCPUs (AMD EPYC 9755, Intel Xeon).", "r²SCAN+rVV10 points of a first look at a cluster (first steps chosen on PET-MAD-S v1.6.0, corrected to them), in the DFT code, 5 runs (95 atoms): 862 to 2,521 s each on 8 vCPUs (AMD EPYC, AMD EPYC 9755, Intel Xeon).", "r²SCAN+rVV10 points that relax a cluster, in the DFT code, 4 runs (95 atoms): 315 to 1,102 s each on 8 vCPUs (AMD EPYC, Intel Xeon).", "r²SCAN+rVV10 points that relax a cluster (first steps chosen on PET-OMat-S v1.0.0, corrected to them), in the DFT code (95 atoms): 799 s on 8 vCPUs (AMD EPYC).", "r²SCAN+rVV10 points that relax a cluster (first steps chosen on PET-MAD-S v1.6.0, corrected to them), in the DFT code, 2 runs (95 atoms): 671 to 3,628 s each on 8 vCPUs (AMD EPYC, Intel Xeon).", "r²SCAN+rVV10 points that relax a cluster, with the search for lower states, in the DFT code, 2 runs (95 atoms): 3,560 to 6,410 s each on 16 vCPUs (Intel Xeon).", "r²SCAN+rVV10 points that relax a cluster, with the search for lower states (first steps chosen on PET-MAD-S v1.6.0, corrected to them), in the DFT code (95 atoms): 2,596 s on 16 vCPUs (Intel Xeon).", "PBEsol points that relax a cluster, with the search for lower states, in the DFT code, 2 runs (95 atoms): 583 to 964 s each on 16 vCPUs (Intel Xeon).", "rev-vdW-DF2 points that relax a cluster, with the search for lower states, in the DFT code, 2 runs (95 atoms): 506 to 536 s each on 16 vCPUs (AMD EPYC, Intel Xeon).", "r²SCAN+rVV10 single points of a cluster lifted off its slab, with the search for lower states, in the DFT code, 2 runs (5 atoms): 875 to 934 s each on 8 vCPUs (AMD EPYC 9755, Intel Xeon)."]}